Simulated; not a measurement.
{"property": "nucleation of a metal on a surface: a small cluster, flat against heaped", "metal": "Ta", "atoms": 5, "substrate": "bare MgO(100)", "series": ["Ta clusters on bare MgO(100), by the number of atoms", "Clusters of 5 atoms on bare MgO(100), by the metal", "Clusters of 5 Ta atoms, by the substrate"], "slab": "The slab was cut from the bulk crystal, with 3 planes, of which the lowest is held. Its back is bare and relaxed. Its cell has 96 atoms.", "method": "Plane-wave PAW DFT, with a dipole correction, a 2×2 k-mesh shifted off Γ and 0.03 eV of Gaussian smearing, from which the energies are extrapolated to none. r²SCAN+rVV10 (cutoff 570 eV) chose the structures. PBEsol (510 eV) and rev-vdW-DF2 (510 eV) relaxed those again wherever they give a value, with no wider search. All are on r²SCAN+rVV10's lattice. In the DFT code each final energy had a search for lower electronic states with collinear spins, which doesn't try every magnetic order. There is no spin–orbit, zero-point or thermal term, and no vibrations were calculated. The free atom is in each method's lowest state, which needn't be the real atom's.", "search": "The learned potentials PET-MAD-S v1.6.0 and PET-OMat-S v1.0.0 (with D3) and a third one relaxed 470 random, grown and altered starts, and any that split or came within 4.3 Å of its periodic image was dropped. r²SCAN+rVV10 at 450 eV on a 1×1 k-mesh shifted off Γ began to relax 18 of their low structures, and went on with 6, of which 3 had the full settings. A potential also chose some of the relaxations' steps, but every structure here ends on DFT's own forces (at most 0.06 eV/Å, or 0.08 in the other relaxed methods).", "definitions": "A cluster is heaped if an atom sits on top of others, or stands over 1.2 Å above one and clearly further from the slab, so an upright one counts. Any other is called flat, and can be tilted, puckered or even three-dimensional. Either may be a saddle. One under which a bond of the slab has parted counts apart, as reacted. Reactions, alloying and defects weren't searched for. But for their difference, the energies are of the lower of flat and heaped, and a positive binding is a gain.", "known_errors": "This method missed our own marks against measurements. In r²SCAN+rVV10, dimers' binding on metals had a median error of 47% (0.09 eV; always guessing the measured median gives 34%), too strong in 6 of 14, with the right sign in 10 of 11 changes over 0.1 eV. Lone atoms' binding, nearly all on metals, had a median error of 26% (0.53 eV; always guessing the measured median gives 15%), too strong in 21 of 26, with the right sign in 48 of 62 changes over 0.1 eV. Whether the flat cluster of six is the lower gave the observed wetting in 50 of 59 pairs, and wrongly said 'wets' in 9 and 'does not wet' in 0, while guessing that metals alone are wetted gets 50. No nitride, silica or passivated face was among these. A search of twice the effort from another seed, on 25 random pairs of this sort, ended over 0.1 eV lower for 8 of 129 structures and as much higher for 1 (by at most 1.2 eV, or 11% of that one's binding against free atoms). It found 6 forms that the first hadn't, and missed 3. With a denser mesh (and a metal one layer thicker) or a wider sheet, the binding per atom of 12 clusters of four against free atoms moved by at most 0.09 eV (2%). Heaped less flat moved by at most 0.11 eV (10% of its mean size), but for one case whose new search missed the lowest heap, by 2.0 eV.", "doubts": ["Some of these results are doubtful; see the notes after them."], "note": "Its flat form's atoms differ in height by 1.1 Å, so that form isn't a level layer.", "energies_eV": {"heaped less flat, for the whole cluster (positive if flat is lower)": {"r²SCAN+rVV10": -2.37, "PBEsol": -2.46, "rev-vdW-DF2": -2.36}, "binding per atom, against lone adatoms": {"r²SCAN+rVV10": 3.4, "PBEsol": 3.84, "rev-vdW-DF2": 3.57}, "binding of the last atom, against a lone adatom": {"r²SCAN+rVV10": 4.64, "PBEsol": 5.16, "rev-vdW-DF2": 4.91}, "energy per atom over the bulk metal": {"r²SCAN+rVV10": 2.96, "PBEsol": 2.88, "rev-vdW-DF2": 2.79}, "binding per atom, against free atoms": {"r²SCAN+rVV10": 5.34, "PBEsol": 6.05, "rev-vdW-DF2": 5.47}, "binding against two clusters, of 3 and 2 atoms": {"r²SCAN+rVV10": 5.99, "PBEsol": 6.47, "rev-vdW-DF2": 6.05}}, "agreement_on_the_sign": {"heaped less flat, for the whole cluster (positive if flat is lower)": "all 3 methods agree", "binding per atom, against lone adatoms": "all 3 methods agree"}, "structures_in_r²SCAN+rVV10": {"surface_cell_ang": [[11.87, 0.0], [0.0, 11.87]], "flat": {"shape": "three-dimensional", "raised_atoms": 0, "distances_between_neighbours_ang": [2.32, 2.48, 2.54, 2.56, 2.63, 2.78, 2.79], "each_atom's_nearest_in_the_slab_ang": ["O 2.22", "O 2.06", "Mg 3.07", "O 2.09", "O 2.21"], "heights_over_the_clean_slab's_highest_atom_but_H_ang": [2.25, 2.02, 3.11, 2.33, 2.27], "largest_move_of_a_slab_atom_but_H_ang": 0.39, "bader_charge_e": -0.17, "atoms'_Hirshfeld_moments_muB": [-0.3, 0.1, 0.1, 1.1, 0.0], "moment_of_the_cell_muB": 1.0, "highest_filled_and_lowest_empty_level_on_the_mesh_from_the_vacuum_eV": [-3.62, -2.95], "binding_within_the_cluster_lifted_off_and_frozen_eV": 18.12, "binding_of_that_frozen_cluster_to_the_slab_eV": 6.23, "distance_to_its_periodic_image_ang": 6.8, "atoms_from_its_middle_ang": ["Ta 0.81 1.50 -0.14", "Ta 0.27 -0.90 -0.38", "Ta -1.52 0.94 0.71", "Ta 2.77 -0.48 -0.07", "Ta -2.34 -1.06 -0.13"], "nearest_slab_atoms_ang": ["O 0.37 -1.03 -2.43", "O 3.41 -0.86 -2.02", "O -2.60 -0.96 -2.32", "O 0.52 2.07 -2.27", "Mg 1.98 0.63 -2.50", "Mg -1.18 0.65 -2.32", "Mg -1.10 -2.58 -2.40", "Mg 1.90 -2.56 -2.33", "Mg -4.06 -2.48 -2.39", "Mg -4.04 0.60 -2.33", "Mg 1.98 3.58 -2.46", "Mg 4.94 0.62 -2.39"]}, "heaped": {"shape": "three-dimensional", "raised_atoms": 1, "distances_between_neighbours_ang": [2.51, 2.51, 2.51, 2.51, 2.59, 2.59, 2.78, 2.8, 3.1], "each_atom's_nearest_in_the_slab_ang": ["O 2.18", "O 2.19", "O 2.18", "O 2.18", "Mg 4.33"], "heights_over_the_clean_slab's_highest_atom_but_H_ang": [2.16, 2.26, 2.26, 2.16, 4.23], "largest_move_of_a_slab_atom_but_H_ang": 0.19, "bader_charge_e": -0.11, "atoms'_Hirshfeld_moments_muB": [0.2, 0.5, 0.1, 0.2, -0.2], "moment_of_the_cell_muB": 1.0, "highest_filled_and_lowest_empty_level_on_the_mesh_from_the_vacuum_eV": [-3.41, -2.81], "binding_within_the_cluster_lifted_off_and_frozen_eV": 21.44, "binding_of_that_frozen_cluster_to_the_slab_eV": 5.28, "distance_to_its_periodic_image_ang": 9.4, "atoms_from_its_middle_ang": ["Ta -1.10 -1.09 -0.45", "Ta 1.39 -1.39 -0.35", "Ta -1.39 1.39 -0.35", "Ta 1.09 1.10 -0.45", "Ta 0.01 -0.01 1.62"], "nearest_slab_atoms_ang": ["O -1.49 -1.48 -2.56", "O 1.48 1.49 -2.56", "O -1.60 1.60 -2.51", "O 1.60 -1.60 -2.52", "Mg 0.00 0.00 -2.71", "Mg -3.09 0.03 -2.56", "Mg -0.03 3.09 -2.56", "Mg 0.02 -3.09 -2.56", "Mg 3.09 -0.02 -2.56", "Mg -3.05 3.05 -2.67", "Mg 3.05 -3.05 -2.68"]}}, "lone_adatom": {"binding_against_the_free_atom_eV": {"r²SCAN+rVV10": 1.95, "PBEsol": 2.21, "rev-vdW-DF2": 1.9}, "in_r²SCAN+rVV10": {"each_atom's_nearest_in_the_slab_ang": ["O 1.97"], "heights_over_the_clean_slab's_highest_atom_but_H_ang": [2.18], "largest_move_of_a_slab_atom_but_H_ang": 0.21, "bader_charge_e": -0.09, "atoms'_Hirshfeld_moments_muB": [2.7], "moment_of_the_cell_muB": 3.0, "highest_filled_and_lowest_empty_level_on_the_mesh_from_the_vacuum_eV": [-3.09, -2.08]}}, "free_atom's_unpaired_electrons": {"r²SCAN+rVV10": 3.0, "PBEsol": 3.0, "rev-vdW-DF2": 3.0, "HSE06+D3(BJ)": 3.0}, "bulk_metal_cohesive_energy_eV": {"r²SCAN+rVV10": 8.3, "PBEsol": 8.93, "rev-vdW-DF2": 8.26}, "clean_slab_in_r²SCAN+rVV10": {"band_edges_from_the_vacuum_on_a_2x2_mesh_through_Gamma_eV": [-5.46, -1.36]}, "other_runs": "Those of the lone adatom, the clean slab and the other references are in this pair's record of two atoms, and each smaller cluster's in its own.", "notes_on_the_results": {"doubts": ["The program questioned the state or energy of the heaped cluster in PBEsol (unconfirmed_state) and the heaped cluster in rev-vdW-DF2 (unconfirmed_state)."]}, "run_times": ["relaxations with a learned potential, and not DFT, 5 runs (101 atoms): 1 to 22 s each on one shared H100.", "search for a cluster's structures on the learned potential PET-MAD-S v1.6.0 (101 atoms): 502 s on 8 vCPUs (AMD EPYC).", "search for a cluster's structures on the learned potential PET-OMat-S v1.0.0 (101 atoms): 460 s on 8 vCPUs (AMD EPYC).", "r²SCAN+rVV10 points of a first look at a cluster, in the DFT code, 11 runs (101 atoms): 298 to 1,101 s each on 8 vCPUs (AMD EPYC, AMD EPYC 9755, Intel Xeon).", "r²SCAN+rVV10 points of a first look at a cluster (first steps chosen on PET-MAD-S v1.6.0, corrected to them), in the DFT code, 4 runs (101 atoms): 668 to 835 s each on 8 vCPUs (AMD EPYC 9755, Intel Xeon).", "r²SCAN+rVV10 points of a first look at a cluster (first steps chosen on PET-OMat-S v1.0.0, corrected to them), in the DFT code, 3 runs (101 atoms): 474 to 1,215 s each on 8 vCPUs (AMD EPYC, AMD EPYC 9755, Intel Xeon).", "r²SCAN+rVV10 points that relax a cluster, in the DFT code, 3 runs (101 atoms): 204 to 315 s each on 8 vCPUs (AMD EPYC, AMD EPYC 9755).", "r²SCAN+rVV10 points that relax a cluster (first steps chosen on PET-OMat-S v1.0.0, corrected to them), in the DFT code, 2 runs (101 atoms): 479 to 828 s each on 8 vCPUs (AMD EPYC, Intel Xeon).", "r²SCAN+rVV10 points that relax a cluster (first steps chosen on PET-MAD-S v1.6.0, corrected to them), in the DFT code (101 atoms): 721 s on 8 vCPUs (Intel Xeon).", "r²SCAN+rVV10 points that relax a cluster, with the search for lower states, in the DFT code, 2 runs (101 atoms): 728 to 928 s each on 16 vCPUs (AMD EPYC, Intel Xeon).", "r²SCAN+rVV10 points that relax a cluster, with the search for lower states (first steps chosen on PET-MAD-S v1.6.0, corrected to them), in the DFT code (101 atoms): 2,106 s on 16 vCPUs (Intel Xeon).", "PBEsol points that relax a cluster, with the search for lower states, in the DFT code (101 atoms): 281 s on 16 vCPUs (AMD EPYC).", "rev-vdW-DF2 points that relax a cluster, with the search for lower states, in the DFT code (101 atoms): 263 s on 16 vCPUs (AMD EPYC).", "r²SCAN+rVV10 single points of a cluster lifted off its slab, with the search for lower states, in the DFT code, 2 runs (5 atoms): 308 to 506 s each on 8 vCPUs (AMD EPYC 9755).", "PBEsol points that relax a cluster, with the search for lower states (first steps chosen on PET-MAD-S v1.6.0, corrected to them), in the DFT code (101 atoms): 1,611 s on 16 vCPUs (Intel Xeon).", "rev-vdW-DF2 points that relax a cluster, with the search for lower states (first steps chosen on PET-MAD-S v1.6.0, corrected to them), in the DFT code (101 atoms): 576 s on 16 vCPUs (AMD EPYC)."]}